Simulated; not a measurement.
{"title": "Ordered monolayers of R–NH₂ (R = octadecyl) on bare Cu₂O(111)", "method": "Plane-wave PAW DFT in VASP 6.6.1, at 0 K with no vibrations. rev-vdW-DF2 relaxed the structures, and r²SCAN+rVV10, optB88-vdW and BEEF-vdW are single points on those. The three vdW-DFs use VASP's recommended PAW datasets at 500 eV, and r²SCAN+rVV10 harder ones at 600 eV. The single points have real-space projectors, a dipole correction and on a metal a finer mesh of k-points than the relaxations. Smearing is Gaussian, of 0.15 eV on a metal and otherwise 0.03, and energies are extrapolated to none. At each density, rigid molecules with extended chains were packed from random starts, the learned potential PET-MAD-S with D3 relaxed and varied the best of those, and DFT relaxed the lowest few. The free molecule is the lowest of up to four conformers, with its chain extended. A second search on the potential began from the lowest arrangements of the heads and their protons that it had found with ethyl tails.", "known_errors": "This kind of calculation missed our marks against measured monolayers, each of which was compared at its measured density, or else at the one with the lowest energy per molecule. For 33 layers the change of work function was off by 0.5 to 0.6 eV (69 to 87%, by the functional), mostly too negative, which is about as poor as guessing one value. Only 8 of those were measured from a clean face, and there rev-vdW-DF2 was off by 0.4 eV (56%). The tilts of 22 were off by 23° (109%), mostly too large. The thicknesses of 13 were off by 18%, and the densities of 18 by 19%, both mostly too small. The energies are unchecked. A second, harder search of 55 random layers found a packing over 0.1 eV lower for 3 of them, by up to 0.3 eV (16%). It moved their changes of work function, which depend strongly on the packing, by about 0.14 eV (12%) on average, and by up to 1.6 eV. Finer k-points moved 16 layers' energies by at most 0.02 eV (0.3% on average). The layer is a perfect crystal with at most three molecules in its cell, on a flat face. So small a cell can space the heads unevenly, which overstates a layer's crowding. A real layer has disordered chains, domains and pinholes, and may rebuild the face, as thiolates do on Cu, Ag and Au by binding adatoms. The search started from the stated form of the head, with acidic protons free to move, so another form may be lower. No barrier to forming the layer, or to its falling apart, was calculated. The energies leave out the entropy that a gas loses on binding, and any solvent, so they don't by themselves say which density forms. ", "face": {"name": "bare Cu₂O(111)", "made": "The slab was cut from the bulk crystal, with 4 trilayers, of which the lowest 2 are held. Its back is bare and relaxed. It keeps the lattice constants of r²SCAN+rVV10, and was relaxed again in each layer's own cell.", "reference": "In some cells the clean face takes another form, which in rev-vdW-DF2 lowers its energy by 0.13 eV per nm², and changes its work function by -0.13 eV. The energies and changes of work function all count from that form, whose gain per area and vacuum level are from runs in one such cell.", "caveat": "This is the stoichiometric face, whose singly bonded Cu have sunk sideways, 1.6 Å from their sites, and move easily. A face without them may be more stable, and wasn't tried."}, "molecule": {"formula": "C₁₈H₃₉N", "smiles": "NCCCCCCCCCCCCCCCCCC", "R": "octadecyl"}, "equation": "R–NH₂ → RNH₂*", "notation": "* marks what is on the face, and a negative energy is downhill from the clean face and the gas. A tilt is from the face's normal, and the thickness runs from the clean face's highest atom to each molecule's highest, both other than H, and is averaged over the cell's molecules. The change of work function is that of the vacuum level over the face, against that under the slab. It leaves out band bending.", "layers": [{"molecules_per_nm²": 4.84, "area_per_molecule_Å²": 20.7, "molecules_in_the_cell": 3, "k_points": "2×3", "energy_of_the_equation_per_molecule_eV": {"rev-vdW-DF2": -2.66, "r²SCAN+rVV10": -2.75, "optB88-vdW": -3.33, "BEEF-vdW": -2.12}, "energy_per_area_in_rev-vdW-DF2_eV_per_nm²": -12.9, "change_of_work_function_eV": {"rev-vdW-DF2": -2.45, "r²SCAN+rVV10": -2.48, "optB88-vdW": -2.46, "BEEF-vdW": -2.39}, "tilt_of_each_tail_degrees": [33, 33, 32], "thickness_Å": 21.0, "gauche_bonds_within_the_cell's_tails": 0, "each_molecule's_bonds_to_the_face_Å": ["none", "N–Cu 1.94", "N–Cu 1.94"], "packings_relaxed_with_the_potential": 239, "DFT's_other_packings_above_it_eV_per_molecule": [0.04, 0.13], "notes_on_the_results": {"doubts": ["Not every molecule has a bond to the face, going by distances.", "One of the face's Cu has moved by 1.5 Å under the layer, and the values include that change of the face."]}}, {"molecules_per_nm²": 3.23, "area_per_molecule_Å²": 31.0, "molecules_in_the_cell": 1, "k_points": "3×3", "energy_of_the_equation_per_molecule_eV": {"rev-vdW-DF2": -2.97, "r²SCAN+rVV10": -3.04, "optB88-vdW": -3.59, "BEEF-vdW": -2.56}, "energy_per_area_in_rev-vdW-DF2_eV_per_nm²": -9.6, "change_of_work_function_eV": {"rev-vdW-DF2": -2.33, "r²SCAN+rVV10": -2.37, "optB88-vdW": -2.35, "BEEF-vdW": -2.29}, "tilt_of_each_tail_degrees": [53], "thickness_Å": 15.0, "gauche_bonds_within_the_cell's_tails": 0, "each_molecule's_bonds_to_the_face_Å": ["N–Cu 1.93"], "packings_relaxed_with_the_potential": 239, "DFT's_other_packings_above_it_eV_per_molecule": [0.06, 0.11], "notes_on_the_results": {"doubts": ["One of the face's Cu has moved by 1.5 Å under the layer, and the values include that change of the face."]}}], "between_the_densities": {"molecules_per_nm²_with_the_lowest_energy_per_molecule": {"rev-vdW-DF2": 3.23, "r²SCAN+rVV10": 3.23, "optB88-vdW": 3.23, "BEEF-vdW": 3.23}, "one_density_is_within_0.05_eV_of_the_lowest_in_every_method": true, "energy_of_each_added_molecule_eV": {"from 3.23 to 4.84 per nm²": {"rev-vdW-DF2": -2.1, "r²SCAN+rVV10": -2.2, "optB88-vdW": -2.8, "BEEF-vdW": -1.2}}, "note": "An added molecule's energy is a small difference between two layers, which magnifies their errors several times."}, "structure_of_one_layer": {"molecules_per_nm²": 3.23, "cell_Å": [[2.991, -5.181, 0.0], [2.991, 5.181, 0.0], [0.0, 0.0, 54.0]], "atoms_Å": ["O 3.50 1.74 1.00 held", "Cu 0.98 -0.50 2.22 held", "Cu 2.12 2.66 1.72 held", "Cu 1.95 -2.58 1.63 held", "Cu 3.38 0.08 1.69 held", "O 3.50 -1.71 2.11 held", "O 2.84 -4.79 3.47 held", "Cu 3.04 -1.50 3.91 held", "Cu 4.33 1.22 4.16 held", "Cu 1.33 1.23 4.21 held", "Cu 2.77 3.87 4.25 held", "O 2.84 2.11 4.84 held", "O 2.75 -1.35 5.77", "Cu 2.76 2.10 6.68", "Cu 1.27 -0.48 6.51", "Cu 4.24 -0.49 6.52", "Cu 2.76 -3.06 6.52", "O 5.75 0.38 7.20", "O 2.67 2.11 8.53", "Cu 2.68 5.55 9.06", "Cu 4.07 -2.19 8.97", "Cu 4.21 3.04 9.02", "Cu 2.61 0.28 8.95", "O 2.68 -1.34 9.82", "N 2.23 5.54 10.94", "C 3.22 5.15 11.98", "C 4.25 6.25 12.23", "C 5.19 5.87 13.37", "C 6.18 6.97 13.75", "C 7.05 6.60 14.95", "C 8.10 7.65 15.30", "C 8.96 7.28 16.51", "C 10.02 8.32 16.86", "C 10.86 7.95 18.08", "C 11.93 8.99 18.42", "C 12.77 8.62 19.64", "C 13.84 9.65 19.98", "C 14.68 9.28 21.21", "C 15.75 10.31 21.56", "C 16.58 9.92 22.79", "C 17.64 10.96 23.15", "C 18.48 10.56 24.37", "C 19.55 11.60 24.72", "H 1.41 4.92 10.97", "H 1.88 6.49 11.14", "H 3.73 4.24 11.62", "H 2.70 4.91 12.92", "H 4.82 6.43 11.29", "H 3.73 7.20 12.46", "H 5.74 4.95 13.10", "H 4.59 5.61 14.27", "H 5.63 7.90 13.98", "H 6.83 7.21 12.88", "H 7.56 5.63 14.76", "H 6.40 6.42 15.83", "H 7.60 8.62 15.49", "H 8.76 7.82 14.43", "H 9.45 6.30 16.33", "H 8.30 7.12 17.39", "H 10.68 8.47 15.99", "H 9.53 9.30 17.04", "H 10.20 7.81 18.95", "H 11.35 6.97 17.91", "H 12.60 9.13 17.54", "H 11.45 9.97 18.59", "H 12.10 8.48 20.51", "H 13.25 7.63 19.47", "H 13.36 10.64 20.15", "H 14.51 9.79 19.11", "H 15.16 8.29 21.04", "H 14.01 9.13 22.08", "H 15.26 11.29 21.73", "H 16.42 10.45 20.69", "H 15.90 9.77 23.65", "H 17.06 8.95 22.61", "H 17.16 11.93 23.35", "H 18.31 11.12 22.29", "H 17.81 10.41 25.24", "H 18.96 9.58 24.18", "H 19.09 12.57 24.96", "H 20.24 11.76 23.88", "H 20.15 11.29 25.59"]}, "run_times": ["rev-vdW-DF2 relaxation of a molecule in VASP, with the learned potential PET-MAD-S choosing the steps, 2 runs (58 atoms): 467 to 495 s each on 32 vCPUs (AMD EPYC).", "single points of a molecule in VASP, in rev-vdW-DF2, optB88-vdW, BEEF-vdW (58 atoms): 461 s on 32 vCPUs (AMD EPYC).", "single points of a molecule in VASP, in r²SCAN+rVV10 (58 atoms): 605 s on 32 vCPUs (AMD EPYC).", "search over packings with the learned potential PET-MAD-S and D3, 7 runs (78 to 222 atoms): 370 to 2,241 s each on 32 vCPUs (AMD EPYC, Intel Xeon).", "rev-vdW-DF2 relaxation in VASP, with the learned potential PET-MAD-S choosing the steps, 7 runs (82 to 222 atoms): 2,490 to 37,301 s each on 32 vCPUs (AMD EPYC, Intel Xeon).", "rev-vdW-DF2 relaxation in VASP, with the learned potential PET-MAD-S choosing the steps, 4 runs (24 to 48 atoms): 1,265 to 7,505 s each on 16 vCPUs (AMD EPYC).", "single points in VASP, in rev-vdW-DF2, optB88-vdW, BEEF-vdW, 2 runs (82 to 222 atoms): 692 to 2,170 s each on 32 vCPUs (AMD EPYC, Intel Xeon).", "single points in VASP, in r²SCAN+rVV10, 4 runs (24 to 222 atoms): 320 to 2,743 s each on 32 vCPUs (AMD EPYC).", "single points in VASP, in rev-vdW-DF2, with spin, 2 runs (82 to 222 atoms): 1,372 to 2,272 s each on 32 vCPUs (AMD EPYC).", "single points in VASP, in rev-vdW-DF2, optB88-vdW, BEEF-vdW, 2 runs (24 to 48 atoms): 1,182 to 3,456 s each on 16 vCPUs (AMD EPYC).", "search over packings with the learned potential PET-MAD-S and D3, 7 runs (34 to 82 atoms): 122 to 614 s each on 16 vCPUs (AMD EPYC, Intel Xeon)."]}